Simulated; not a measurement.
{"material": "P-31m Ta₂N(11-2-1) on P-3m1 La₂O₂Se(0001)", "family": "metals on semiconductors and insulators", "design": {"substrate": "La2O2Se", "film": "Ta2N", "fit": 1}, "method": "One abrupt interface between two stoichiometric slabs in vacuum, at 0 K, with the film strained to the substrate. Indices are on the axes of each space group's standard setting. Each crystal was relaxed beforehand in r²SCAN+rVV10 in VASP. The learned potential PET-MAD ranked its faces and endings, and with D3 chose the arrangement, and but for magnetic metals and some other magnets set the film's thinning and inner displacements and each slab's far face, which DFT holds as they are. r²SCAN+rVV10 in our DFT code (PAW, 480 eV, dipole correction) relaxed up to 6 Å on each side of the interface, and the same atoms of each slab alone, for up to three pairs of endings. The values are those of the pair with the highest work of separation less the cost of its two cuts, which is the potential's less what the bare slabs gain in DFT. Band edges are those of the unstrained bulk crystals in HSE06, plus any spin–orbit shift from r²SCAN in VASP, lined up by the atoms' potentials in each slab's middle, and followed to the interface along any field there.", "check_against_measurements": {"summary": "The barriers were compared with published measurements on 249 pairs, whatever face was measured and with a pair's two barriers related by its measured gap, and were 0.45 eV off for electrons and 0.53 for holes (root mean square), with the largest misses on wide gaps. Their differences between two substrates under one metal beat predicting none, though for electrons only narrowly without the gaps of over 5 eV, but those between two metals on one substrate didn't: they were 0.44 eV off against 0.38, though 70% of those measured at 0.2 eV or more had the right sign. The works were compared with those of 62 pairs, mostly from liquid drops on ceramics or glass and then raised by 28% (the median by which the solid metals' calculated surface energies exceed their liquids' measured surface tensions), and were 0.76 J/m² too high on average, most of all on nitrides, SiC and diamond, and their differences were worse than predicting none (1.04 against 0.54 J/m²). The dipole is unchecked. Where two metals' barriers were calculated to differ by 0.65 eV or more, the measured difference was typically a third of that, so a ranking of metals is the calculation's, and may not hold in real contacts. The 25 electron barriers that were calculated at 0.6 eV or less, with 1.5 eV or more for holes, were 0.5 eV too low on average. About a fifth of the library was added after this comparison: most of its magnets, ordered alloys and semimetals, every crystal of over 24 atoms, and those with Pr, Nd or a noble gas. Eleven electron barriers with those metals, seven of them Cr's, were then 0.77 eV off, or 0.43 without Cr on BN, which was 2.2 eV too low. Three more were stopped unfinished.", "properties": {"electron barrier": {"bar": "missed, with an error in a change of substrate of 0.63 eV, against a bar of 0.40 and 1.31 for predicting no change", "least_change_taken_as_resolved": "0.65 eV"}, "hole barrier": {"bar": "missed, with an error in a change of substrate of 0.80 eV, against a bar of 0.40 and 1.71 for predicting no change", "least_change_taken_as_resolved": "0.8 eV"}}, "failed": {"a barrier's change between two metals on one substrate": "an error of 0.44 eV, against a bar of 0.40 and 0.38 for predicting no change", "work of separation": "an error in a change of 1.04 J/m², against a bar of 0.45 and 0.54 for predicting no change"}}, "known_limit": "Against measurements of liquid metals on crystals with a gap, this method's works of separation did worse than predicting no change. They are those of ideal, clean faces, and can be many times the measured ones, above all on diamond, SiC and nitrides.", "warnings": ["Nothing tests how far the two crystals would react in time, or whether this interface could be grown. Other faces, endings or oxygen contents can give very different values."], "caution": "Some of these results are doubtful; see the notes after them.", "substrate": {"formula": "La2O2Se", "space_group": "P-3m1", "lattice_lengths_A": [4.074, 4.074, 7.153], "face": "(0001)", "cells_in_the_ending": 1, "outer_planes_before_relaxing": "O, La at 0.6 Å, Se at 2.7 Å", "on_the_relaxed_bare_face": "each element's outermost atom lies at a depth of 0.0 Å for O, 0.6 Å for La and 2.6 Å for Se", "hse06_gap_eV": 3.26, "r2scan_rvv10_gap_without_spin_orbit_coupling_eV": 2.71, "spin_orbit_coupling_included": true, "bare_ionisation_energy_eV": 4.81, "bare_electron_affinity_eV": 1.55}, "film": {"formula": "Ta2N", "space_group": "P-31m", "lattice_lengths_A": [5.279, 5.279, 4.923], "face": "(11-2-1)", "cells_in_the_ending": 1, "outer_planes_before_relaxing": "Ta₃N₂, Ta₃ at 0.4 Å, N at 1.3 Å, Ta₃N₂ at 2.4 Å", "on_the_relaxed_bare_face": "each element's outermost atom lies at a depth of 0.0 Å for N and 0.2 Å for Ta", "note": "The lattice lengths are the unstrained crystal's, and the bare levels the strained film's.", "bare_work_function_eV": 4.3}, "fit": "2 cells of Ta₂N(11-2-1) on 7 of La₂O₂Se(0001), with [2-1-13] along [1-100], in 100.6 Å² and 195 atoms; the film is strained by +2.3% and −3.7% in the plane and +0.7% along its normal", "values": {"electron_barrier_eV": 0.55, "hole_barrier_eV": 2.72, "work_of_separation_J_per_m2": 1.66, "shortest_distance_across_A": 2.01, "interface_dipole_eV": 2.2}, "standard_errors": {}, "definitions": {"electron_barrier_eV": "The substrate's conduction edge less the Fermi level.", "hole_barrier_eV": "The Fermi level less the substrate's valence edge.", "work_of_separation_J_per_m2": "The energy to part the interface into two relaxed slabs, with the film still strained.", "shortest_distance_across_A": "The shortest distance between an atom of the substrate and one of the film.", "interface_dipole_eV": "How far joining raises the film's levels against the substrate's, from where a common vacuum level puts them."}, "search": ["the learned potential PET-MAD, with D3's dispersion, relaxed 32 placings of 2 pairs of endings, and has a work of separation of 2.03 J/m² for this one", "La₂O₂Se ends, before relaxing and in one cell of its face, in O, La at 0.6 Å, Se at 2.7 Å", "Ta₂N ends, before relaxing and in one cell of its face, in Ta₃N₂, Ta₃ at 0.4 Å, N at 1.3 Å, Ta₃N₂ at 2.4 Å"], "other_endings": ["in the same DFT with Ta₂N ending in N, Ta₃N₂ at 1.1 Å, Ta₃ at 1.3 Å, N at 2.3 Å, which ranks 0.05 J/m² behind: electron barrier 0.82 eV, hole barrier 2.44 eV, dipole +1.84 eV and work of separation 1.61 J/m², with a bare work function of 4.20 eV for Ta₂N and Ta–O nearest across (its joined cell's furthest atom, of O, moved 2.17 Å; less sure, for a rearranged joined cell)"], "bonding": "shortest distance across 2.01 Å (Ta–O, the film's atom first); contacts within 1.17 times their covalent radii and 0.7 Å of both atoms' shortest: Ta–O 10.9 per nm² at 2.01–2.37 Å, N–La 2.0 per nm² at 2.81–3.03 Å, Ta–La 1.0 per nm² at 3.21 Å", "structure": {"cell_A": [[0.0, 7.056, 0.0], [-14.259, -3.528, 0.0], [0.0, 0.0, 46.08]], "symbols": "O La Se La O O La Se La O O La Se La O O La Se La O O La Se La O O La Se La O O La Se La O O La Se La O O La Se La O O La Se La O O La Se La O O La Se La O O La Se La O O La Se La O O La Se La O O La Se La O O La Se La O O La Se La O O La Se La O O La Se La O O La Se La O N Ta Ta Ta N N Ta Ta Ta N Ta Ta Ta N N Ta Ta Ta N Ta Ta Ta N N Ta Ta Ta N Ta Ta Ta N N Ta Ta Ta N Ta Ta Ta N N Ta Ta Ta N Ta Ta Ta N N Ta Ta Ta N Ta Ta Ta N N Ta Ta Ta N Ta Ta Ta N N Ta Ta Ta N Ta Ta Ta N N Ta Ta Ta N Ta Ta Ta N N Ta Ta Ta", "substrate_atoms": 105, "positions_from_the_learned_potential_A": [[-12.22, 2.35, 6.98], [-10.19, 1.18, 7.52], [-12.22, 0.0, 9.6], [-12.22, 2.35, 11.68], [-10.18, 1.18, 12.31], [-12.22, 2.35, 14.08], [-10.18, 1.18, 14.71], [-12.22, -0.0, 16.77], [-12.22, 2.35, 18.83], [-10.18, 1.18, 19.46], [-12.22, 2.35, 21.23], [-10.18, 1.17, 21.82], [-12.23, -0.0, 23.89], [-12.2, 2.38, 25.87], [-9.94, 1.26, 27.5], [-8.15, 2.35, 6.98], [-6.11, 1.18, 7.52], [-8.15, 0.0, 9.6], [-8.15, 2.35, 11.68], [-6.11, 1.18, 12.31], [-8.15, 2.35, 14.08], [-6.11, 1.18, 14.71], [-8.15, -0.0, 16.77], [-8.15, 2.35, 18.83], [-6.11, 1.18, 19.46], [-8.15, 2.35, 21.23], [-6.12, 1.17, 21.83], [-8.13, 0.03, 24.07], [-8.24, 2.46, 25.94], [-6.18, 3.18, 26.63], [-10.19, -1.18, 6.98], [-8.15, 4.7, 7.52], [-10.19, 3.53, 9.6], [-10.18, -1.18, 11.68], [-8.15, 4.7, 12.31], [-10.18, -1.18, 14.08], [-8.15, 4.7, 14.71], [-10.18, 3.53, 16.77], [-10.18, -1.18, 18.83], [-8.15, 4.7, 19.46], [-10.18, -1.18, 21.23], [-8.15, 4.72, 21.81], [-10.19, 3.53, 23.9], [-10.33, -1.24, 25.84], [-8.43, 4.8, 26.55], [-4.08, 2.35, 6.98], [-2.04, 1.18, 7.52], [-4.07, 0.0, 9.6], [-4.07, 2.35, 11.68], [-2.04, 1.18, 12.31], [-4.07, 2.35, 14.08], [-2.04, 1.18, 14.71], [-4.07, -0.0, 16.77], [-4.07, 2.35, 18.83], [-2.04, 1.18, 19.46], [-4.07, 2.35, 21.23], [-2.04, 1.17, 21.82], [-4.11, -0.04, 24.09], [-4.07, 2.47, 25.84], [-2.19, 1.4, 27.4], [-6.11, -1.18, 6.98], [-4.08, 4.7, 7.52], [-6.11, 3.53, 9.6], [-6.11, -1.18, 11.68], [-4.07, 4.7, 12.31], [-6.11, -1.18, 14.08], [-4.07, 4.7, 14.71], [-6.11, 3.53, 16.77], [-6.11, -1.18, 18.83], [-4.07, 4.7, 19.46], [-6.11, -1.18, 21.23], [-4.08, 4.71, 21.82], [-6.13, 3.53, 23.76], [-6.15, -1.51, 26.02], [-3.67, 4.56, 26.71], [-0.0, 2.35, 6.98], [-12.22, -2.35, 7.52], [-0.0, 0.0, 9.6], [-0.0, 2.35, 11.68], [-12.22, -2.35, 12.31], [-0.0, 2.35, 14.08], [-12.22, -2.35, 14.71], [0.0, 0.0, 16.77], [-0.0, 2.35, 18.83], [-12.22, -2.35, 19.46], [-0.0, 2.35, 21.23], [-12.23, -2.35, 21.81], [-0.01, 0.03, 23.91], [-14.21, -1.19, 26.0], [-12.4, -2.47, 26.57], [-2.04, 5.88, 6.98], [-0.0, 4.7, 7.52], [-2.04, 3.53, 9.6], [-2.04, 5.88, 11.68], [-0.0, 4.7, 12.31], [-2.04, 5.88, 14.08], [-0.0, 4.7, 14.71], [-2.04, 3.53, 16.77], [-2.04, 5.88, 18.83], [-0.0, 4.7, 19.46], [-2.04, 5.88, 21.23], [-14.26, 1.18, 21.82], [-1.98, 3.49, 23.93], [-1.89, 5.78, 25.9], [-14.09, 1.14, 26.42], [-3.11, 2.49, 39.1], [-9.08, 2.12, 38.26], [-4.29, 5.7, 38.15], [-6.69, 0.41, 38.19], [-9.29, 4.22, 38.27], [-6.91, 2.46, 38.32], [-7.16, 4.52, 37.86], [-4.76, 2.76, 37.99], [-9.48, -0.75, 37.96], [-5.94, -1.02, 36.91], [-4.66, 0.5, 36.01], [-7.02, 2.31, 35.97], [-9.4, 4.06, 35.97], [-4.86, 2.59, 35.81], [-9.66, -0.91, 35.81], [-2.72, 2.95, 35.63], [-7.52, -0.64, 35.6], [-5.12, 4.65, 35.59], [-8.65, 2.64, 34.61], [-7.44, 4.11, 33.63], [-9.8, -1.15, 33.63], [-5.04, 2.37, 33.64], [-7.65, -0.85, 33.45], [-5.3, 4.45, 33.45], [-5.51, -0.51, 33.28], [-3.14, 4.76, 33.28], [-7.9, 1.24, 33.25], [-4.29, 0.96, 32.3], [-3.08, 2.44, 31.28], [-5.41, 4.22, 31.31], [-7.83, -1.05, 31.32], [-3.28, 4.52, 31.08], [-8.09, 1.03, 31.07], [-8.27, 3.13, 30.92], [-5.94, 1.33, 30.98], [-3.57, -0.48, 30.97], [-7.04, 4.6, 29.98], [-5.8, -0.9, 29.16], [-8.21, 0.81, 28.94], [-3.52, 4.38, 28.75], [-6.06, 1.11, 28.69], [-3.7, -0.58, 28.72], [-3.96, 1.47, 28.78], [-8.59, -2.03, 28.59], [-6.26, 3.2, 28.62], [-10.24, 0.73, 39.1], [-1.95, 3.88, 38.26], [-11.42, 3.94, 38.15], [-13.82, -1.36, 38.19], [-2.16, 5.99, 38.27], [-14.04, 0.69, 38.32], [-0.03, 6.28, 37.86], [-11.89, 0.99, 37.99], [-2.35, 1.01, 37.96], [-13.07, -2.79, 36.91], [-11.79, -1.26, 36.01], [-14.15, 0.55, 35.97], [-2.27, 5.83, 35.97], [-11.99, 0.83, 35.81], [-2.53, 0.85, 35.81], [-9.85, 1.19, 35.63], [-0.39, 1.13, 35.6], [-12.25, 2.89, 35.59], [-1.52, 4.41, 34.61], [-0.31, 5.88, 33.63], [-2.67, 0.61, 33.63], [-12.17, 0.61, 33.64], [-0.52, 0.92, 33.44], [-12.42, 2.68, 33.4], [-12.63, -2.28, 33.23], [-10.27, 3.01, 33.25], [-0.75, 3.01, 33.24], [-11.43, -0.78, 32.27], [-10.23, 0.69, 31.26], [-12.56, 2.46, 31.2], [-0.63, 0.7, 31.3], [-10.41, 2.8, 31.07], [-0.95, 2.78, 31.08], [-1.16, 4.88, 30.92], [-13.06, -0.45, 30.89], [-10.66, -2.17, 30.89], [-14.13, 2.87, 29.89], [-12.87, -2.76, 28.74], [-1.1, 2.55, 29.01], [-10.5, 2.69, 28.97], [-13.23, -0.66, 28.63], [-10.7, -2.22, 28.67], [-11.15, -0.16, 28.71], [-1.58, -0.15, 28.79], [-13.79, 1.39, 28.44]], "relaxed_positions_A": [[-12.22, 2.35, 6.98], [-10.19, 1.18, 7.52], [-12.22, 0.0, 9.6], [-12.22, 2.35, 11.68], [-10.18, 1.18, 12.31], [-12.22, 2.35, 14.08], [-10.18, 1.18, 14.71], [-12.22, 0.0, 16.77], [-12.22, 2.35, 18.83], [-10.18, 1.18, 19.46], [-12.22, 2.35, 21.23], [-10.17, 1.17, 21.86], [-12.23, 0.01, 23.9], [-12.17, 2.41, 25.9], [-9.97, 1.27, 27.5], [-8.15, 2.35, 6.98], [-6.11, 1.18, 7.52], [-8.15, 0.0, 9.6], [-8.15, 2.35, 11.68], [-6.11, 1.18, 12.31], [-8.15, 2.35, 14.08], [-6.11, 1.18, 14.71], [-8.15, 0.0, 16.77], [-8.15, 2.35, 18.83], [-6.11, 1.18, 19.46], [-8.15, 2.35, 21.23], [-6.11, 1.17, 21.87], [-8.13, 0.0, 24.03], [-8.23, 2.43, 25.97], [-6.16, 3.12, 26.67], [-10.19, -1.18, 6.98], [-8.15, 4.7, 7.52], [-10.19, 3.53, 9.6], [-10.18, -1.18, 11.68], [-8.15, 4.7, 12.31], [-10.18, -1.18, 14.08], [-8.15, 4.7, 14.71], [-10.18, 3.53, 16.77], [-10.18, -1.18, 18.83], [-8.15, 4.7, 19.46], [-10.18, -1.18, 21.23], [-8.14, 4.71, 21.85], [-10.18, 3.54, 23.9], [-10.29, -1.17, 25.9], [-8.46, 4.73, 26.58], [-4.08, 2.35, 6.98], [-2.04, 1.18, 7.52], [-4.07, 0.0, 9.6], [-4.07, 2.35, 11.68], [-2.04, 1.18, 12.31], [-4.07, 2.35, 14.08], [-2.04, 1.18, 14.71], [-4.07, 0.0, 16.77], [-4.07, 2.35, 18.83], [-2.04, 1.18, 19.46], [-4.07, 2.35, 21.23], [-2.05, 1.17, 21.87], [-4.11, -0.02, 24.04], [-3.99, 2.47, 25.96], [-2.22, 1.24, 27.4], [-6.11, -1.18, 6.98], [-4.08, 4.7, 7.52], [-6.11, 3.53, 9.6], [-6.11, -1.18, 11.68], [-4.07, 4.7, 12.31], [-6.11, -1.18, 14.08], [-4.07, 4.7, 14.71], [-6.11, 3.53, 16.77], [-6.11, -1.18, 18.83], [-4.07, 4.7, 19.46], [-6.11, -1.18, 21.23], [-4.07, 4.71, 21.86], [-6.12, 3.51, 23.78], [-6.13, -1.59, 26.05], [-3.78, 4.68, 26.7], [-0.0, 2.35, 6.98], [-12.22, -2.35, 7.52], [-0.0, 0.0, 9.6], [0.0, 2.35, 11.68], [-12.22, -2.35, 12.31], [0.0, 2.35, 14.08], [-12.22, -2.35, 14.71], [0.0, 0.0, 16.77], [0.0, 2.35, 18.83], [-12.22, -2.35, 19.46], [0.0, 2.35, 21.23], [-12.23, -2.35, 21.85], [0.0, 0.05, 23.91], [-14.2, -1.15, 26.07], [-12.42, -2.46, 26.6], [-2.04, 5.88, 6.98], [-0.0, 4.7, 7.52], [-2.04, 3.53, 9.6], [-2.04, 5.88, 11.68], [0.0, 4.7, 12.31], [-2.04, 5.88, 14.08], [0.0, 4.7, 14.71], [-2.04, 3.53, 16.77], [-2.04, 5.88, 18.83], [0.0, 4.7, 19.46], [-2.04, 5.88, 21.23], [-14.25, 1.18, 21.86], [-1.98, 3.49, 23.92], [-1.92, 5.8, 25.93], [-14.08, 1.2, 26.43], [-3.11, 2.45, 39.12], [-9.07, 2.08, 38.28], [-4.29, 5.66, 38.17], [-6.69, 0.37, 38.21], [-9.29, 4.18, 38.29], [-6.91, 2.42, 38.34], [-7.16, 4.48, 37.88], [-4.76, 2.72, 38.01], [-9.48, -0.79, 37.98], [-5.94, -1.06, 36.93], [-4.66, 0.47, 36.03], [-7.02, 2.27, 35.99], [-9.4, 4.02, 35.99], [-4.86, 2.55, 35.83], [-9.66, -0.95, 35.83], [-2.72, 2.91, 35.65], [-7.52, -0.68, 35.61], [-5.12, 4.62, 35.61], [-8.65, 2.6, 34.63], [-7.43, 4.07, 33.65], [-9.8, -1.19, 33.65], [-5.04, 2.33, 33.66], [-7.66, -0.88, 33.48], [-5.29, 4.42, 33.47], [-5.53, -0.54, 33.33], [-3.14, 4.74, 33.31], [-7.92, 1.21, 33.28], [-4.31, 0.94, 32.32], [-3.09, 2.44, 31.32], [-5.43, 4.24, 31.32], [-7.85, -1.05, 31.36], [-3.29, 4.5, 31.11], [-8.12, 1.05, 31.11], [-8.28, 3.16, 30.99], [-5.98, 1.36, 31.04], [-3.57, -0.48, 31.0], [-7.04, 4.64, 29.99], [-5.82, -0.86, 29.16], [-8.24, 0.85, 28.98], [-3.52, 4.4, 28.8], [-6.1, 1.14, 28.76], [-3.72, -0.59, 28.8], [-3.99, 1.49, 28.85], [-8.61, -2.02, 28.63], [-6.25, 3.21, 28.68], [-10.23, 0.69, 39.12], [-1.95, 3.84, 38.28], [-11.42, 3.9, 38.17], [-13.82, -1.4, 38.21], [-2.16, 5.95, 38.29], [-14.04, 0.66, 38.34], [-0.03, 6.24, 37.88], [-11.89, 0.96, 38.01], [-2.35, 0.98, 37.98], [-13.07, -2.83, 36.93], [-11.79, -1.3, 36.03], [-14.15, 0.51, 35.99], [-2.27, 5.79, 35.99], [-11.99, 0.79, 35.83], [-2.53, 0.81, 35.83], [-9.85, 1.15, 35.65], [-0.39, 1.09, 35.61], [-12.25, 2.85, 35.61], [-1.52, 4.37, 34.63], [-0.3, 5.84, 33.65], [-2.67, 0.58, 33.65], [-12.17, 0.57, 33.66], [-0.52, 0.87, 33.46], [-12.43, 2.65, 33.42], [-12.65, -2.31, 33.3], [-10.28, 2.97, 33.28], [-0.77, 2.97, 33.28], [-11.44, -0.82, 32.28], [-10.22, 0.67, 31.3], [-12.57, 2.44, 31.24], [-0.65, 0.7, 31.32], [-10.42, 2.77, 31.12], [-0.97, 2.79, 31.11], [-1.16, 4.89, 30.99], [-13.09, -0.46, 30.92], [-10.68, -2.2, 30.92], [-14.14, 2.87, 29.93], [-12.89, -2.75, 28.78], [-1.12, 2.54, 29.04], [-10.59, 2.63, 29.01], [-13.27, -0.66, 28.67], [-10.74, -2.3, 28.68], [-11.19, -0.2, 28.76], [-1.6, -0.17, 28.82], [-13.8, 1.41, 28.47]], "largest_force_eV_per_A": 0.04}, "notes_on_the_results": {"warnings": ["The joined cell has rearranged, moving an atom of O in La₂O₂Se by 1.9 Å, and another search could end elsewhere."]}, "run_times": ["structure search with the learned potential PET-MAD and D3 (195 atoms): 314 s on 16 vCPUs (Intel Xeon).", "r²SCAN+rVV10 potentials and edges of a bulk crystal in our DFT code (5 atoms): 5 s on 16 vCPUs (AMD EPYC).", "HSE06 band edges of a bulk crystal in our DFT code (5 atoms): 7 s on 16 vCPUs (AMD EPYC).", "r²SCAN+rVV10 relaxation of a slab in our DFT code, 5 runs (90 to 195 atoms): 108 to 1,875 s each on 16 vCPUs (Intel Xeon).", "r²SCAN+rVV10 single point of a slab in our DFT code, 2 runs (195 atoms): 299 to 410 s each on 60 vCPUs (AMD EPYC, Intel Xeon).", "r²SCAN+rVV10 single point of a slab in our DFT code, 3 runs (90 to 105 atoms): 57 to 145 s each on 16 vCPUs (AMD EPYC, Intel Xeon)."]}